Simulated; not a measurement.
{"formula": "Ag2MnGeS4", "space_group": "Pna2_1", "property": "spontaneous polarisation and its reversal", "method": {"name": "r²SCAN, with a search for a non-polar structure from which the Berry phase could be followed, at 0 K", "program": "The DFT code, with our own scripts for that search", "known_error": "The error of these figures isn't known, since our tests against measurement counted no such run."}, "notes": ["Of six far references that were found, DFT was given only the two that a learned potential, PET-OMat, chose after relaxing each itself. No value here is the potential's.", "References were sought only in the crystal's primitive cell. An antipolar order that needs a larger cell wasn't tried, and could lie far lower, even below the crystal.", "The remaining notes are on the crystal's structure and ground state.", "r²SCAN can choose the wrong magnetic order, or give one to a crystal that really has none."], "caution": "Some of these results are doubtful; see the notes after them.", "structure": {"cell": {"a": 13.54, "b": 7.969, "c": 6.56}, "sites": [["Ag", "4a", 0.0746, 0.2415, 0], ["Ag", "4a", 0.1601, 0.9904, 0.4867], ["Mn", "4a", 0.1613, 0.4852, 0.4991], ["Ge", "4a", 0.0901, 0.737, 0.0037], ["S", "4a", 0.0659, 0.2468, 0.6117], ["S", "4a", 0.0962, 0.7295, 0.6641], ["S", "4a", 0.1635, 0.5104, 0.1314], ["S", "4a", 0.1668, 0.9713, 0.1046]], "relaxed_in": "r²SCAN", "starting_structure": "a guess, made by putting other elements into another crystal's structure, and relaxing or resizing it with learned potentials"}, "values": {"spontaneous_polarisation_μC_per_cm2": null, "switching_barrier_upper_bound_meV_per_atom": null, "polar_well_depth_upper_bound_meV_per_atom": null, "ideal_switching_field_upper_bound_MV_per_cm": null}, "ground_state": {"method": "r²SCAN", "program": "dft", "energy_above_hull_meV_per_atom": 0, "magnetic_order": "antiferromagnetic"}, "notes_on_the_results": {"notes": ["No polarisation or barrier is given. The reference is a non-polar structure halfway to the reversed crystal, but it came out with no gap, or one under 0.15 eV, which in a magnet may be a failing of the calculation. Each atom is taken straight to a nearby place of its kind in the reversed copy, so routes on which a group turns far, and most on which layers slide, aren't tried.", "Relaxed with its symmetry held, the reference has space group Pnma, and came out 134 meV per atom above the crystal.", "With its own axes and origin, it has a = 11.852 Å, b = 4.892 Å and c = 10.62 Å, with Ag at 4c (0.1253, 0.25, 0.0048), Ag at 4c (0.3461, 0.25, 0.2693), Mn at 4c (0.1289, 0.25, 0.5151), Ge at 4c (0.407, 0.25, 0.7625), S at 4c (0.0985, 0.25, 0.7481), S at 4c (0.1315, 0.25, 0.2842), S at 4c (0.351, 0.25, 0.5502) and S at 4c (0.386, 0.25, 0.9857).", "This reference did relax, but we give no depth for the polar well where a calculation on its route failed or is in doubt.", "The search went on to far references, which take a large shear, or a shift of over 1.2 Å for some atom or 0.56 Å as a root mean square. Their paths' values are printed only for comparison, since a real crystal may well not switch by so long a route.", "A far one, in space group P2_1/c, lies 56.0 meV per atom above the crystal. Its unrelaxed path's barrier is 407 meV per atom, and it carries 30.3 μC/cm².", "A far one, in space group Pccn, lies 171 meV per atom above the crystal. It gives no firm polarisation, since a point on the way to it came out with no gap, or one under 0.15 eV, which in a magnet may be a failing of the calculation. Followed across the little gap that is left, its path gives a polarisation of 15.4 μC/cm² along −c and a barrier of at most 242 meV per atom, which are too unsure to be given as values.", "The remaining notes are on the crystal's structure and ground state.", "Without a U, the gap in r²SCAN of a compound with moments on an open d shell can be several times too narrow."]}, "run_times": {"this_property": ["r²SCAN relaxation, 5 runs (32 atoms, spin-polarised): from 74 s (18 k-points, 25 steps) to 3.0 min (72 k-points, 17 steps) on 16 vCPUs, summing to 10 min.", "r²SCAN single point, 3 runs (32 atoms, spin-polarised): from 30 s (64 k-points) to 57 s (160 k-points) on 16 vCPUs (AMD EPYC), summing to 2.1 min.", "The learned potential PET-OMat, screening of polarisation-switching paths (32 atoms, 6 paths): 49 s on 4 vCPUs (Intel Xeon).", "r²SCAN single point with band energies, 5 runs (32 atoms, spin-polarised): from 61 s (60 k-points, bands at 15 k-points) to 3.1 min (60 k-points, bands at 47 k-points) on 16 vCPUs, summing to 8.8 min.", "r²SCAN single point with Berry-phase polarisation, 31 runs (32 atoms, 32 k-points, spin-polarised): 24 s to 1.8 min each on 16 vCPUs, summing to 28 min.", "Together these used 13 vCPU-hours."]}}